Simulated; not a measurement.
{"series": "Thermal ALD on PtSi(011) with SiH4 and then H2", "what_changes": "the metal's precursor", "about": "These values are gathered from the members' own records, and the series may have further members that aren't given here. A pair of members is compared in the methods that have both. The methods disagree on it if two put it in opposite orders, each by more than any stated margin, and it's otherwise too close to tell if one is within that margin. Signs are counted likewise. A percentage is null where the mean size is within the margin. Agreement between methods doesn't show that they're right.", "quantities": [{"quantity": "the lowest temperature at which the film grows, limited or not, in K", "methods_and_checks": ["Our own mean-field simulations of thermal ALD on one face of the film, every 25 °C from 50 to 650 °C, with rate constants from plane-wave DFT: rev-vdW-DF2's structures and vibrations, and each functional's single points. The model has only the film's own surface and buries free carbon only where a quantity says so, so it can miss the decomposition that ends a real window. It assumes that by-products never return, so that an uphill cycle can run, that a dose of Si or B limits itself, and that just one layer of a compound film can react in a cycle, and mixes freely. It also assumes that H and a co-reactant's own species don't crowd the precursor's, though in DFT's layers they do. Many windows rest on that, so a note gives rev-vdW-DF2's value with shared crowding where it differs. Each cycle has its own list of steps, whose choice can change a carbon-bearing precursor's growth hundreds of times, and decide whether there is any. A full layer can jam, since a step's products need their whole size in it, which can give a false lack of growth. Growth can be very sensitive to those sizes: making one residue 7% smaller cut one cycle's a hundredfold, and giving fragments that differ only in H their own sizes, in place of one, moved some onsets by over 200 K, in several functionals alike. Growth counts as the film's where it's near its composition, the precursor doesn't go on depositing with its residues, and no one foreign solid stays favoured, with over one atom a nm² of its foreign elements on the face, through all the doses (in unlimited growth, the precursor's) of the last cycle, or of most of the last ones where they swing. One usually is after some dose, so a real film may be impure. Growth doesn't count as self-limited where a longer dose of the precursor, or of a co-reactant with Al or Zn, was found to raise the deposit steeply, to several layers. All four functionals put every checked deposition from a halide, a carbonyl or RuO4 too far uphill, by about half of its enthalpy's mean size, so a lack of growth, or etching, may be false even where they agree. This model missed our pass mark against published processes (70% of each outcome right, and temperatures within 50 K, better than guessing their median and 75% in order). So did an earlier version, whose cases guided its changes. It ran at its own doses, on flat faces, and is fitted to no case, but wasn't built blind to any. Growth counted, self-limited or not, at any temperature that the paper tried, unless one foreign solid stayed favoured. The figures are rev-vdW-DF2's. Its new cases are too few for a pass. Of 6 processes that grew the metal, it grew it in 3, but all of those are just old cases with one more dose. In 6 that grew an oxide or a nitride, it grew no metal, but nothing else either. For 7 precursors, its temperatures of decomposition were a mean 219 K from the published ones (42% of the absolute temperature; +162 K with its sign), or 120 K (23%; +40 K) if their carbon can become graphite, against 85 K for guessing their median. Many of the published ones are only upper bounds, and one is disputed. On the old cases, which are no test of the changes, it grew the metal in 19 of the 24 that did (RPBE in 4, and rev-vdW-DF2 in 2 if every adsorbate crowds every other), and wrongly in 3 of the 11 that didn't. It was off by 78 K (16%; +58 K) in 18 lowest reported temperatures of growth, against 47 K for guessing, and by 267 K (50%; +255 K) in 8 of decomposition, or 126 K (24%; +37 K) with graphite, against 86 K. Temperatures outside 50 to 650 °C count as those ends, and without graphite 9 of the 15 precursors didn't decompose below 650 °C. Most of the processes that grew the metal burn the ligands of Ru, Rh or Ir, and none confirms the model's growth from a chloride, or of a silicide or an aluminide. The model also missed our pass mark on published processes for Co, Cu, Ni, Pt, W and four nitrides, with no silicide or aluminide among them. They were listed beforehand, but the model was then changed after runs on closely related cycles, and a few weren't calculated. In rev-vdW-DF2 it grew the metal in 13 of 15 that did (7 if every adsorbate crowds every other, and 4 in RPBE), though two of those were only a Cu precursor's own decomposition. The count stayed at 13 until more of nitrogen's steps were added, which made it 14, but that came after these results had been seen, so the gain is no test. It grew the metal in just 2 of 12 more that had been set aside as poorer tests. It grew a conducting nitride in 2 of 10 that did, and only from 450 °C. Of 28 that gave an oxide, another nitride or nothing, it wrongly grew the conductor in 11 (4 with that crowding), and nothing in 14. With O₂ or O₃ as the only co-reactant, all 12 processes of Co, Cu, Ni and W really gave oxides, but it gave the metal in 7. It was off by a mean 122 K (23% of the absolute temperature; +89 K with its sign) in 11 lowest reported temperatures of growth, most of all on the nitrides, against 79 K for guessing their median. In 11 temperatures of decomposition, many only bounds and none on Cu or Ni, it was off by 264 K (51%; +264 K), or 135 K (26%; +84 K) with graphite, against 66 K. Those figures count as 650 °C the 2 that didn't grow below that, and the 7 that didn't decompose (1 with graphite)."]}, {"quantity": "the lowest temperature at which the precursor by itself goes on depositing its metal, or a carbide, nitride, oxide or phosphide of it, in K", "methods_and_checks": ["Our own mean-field simulations of thermal ALD on one face of the film, every 25 °C from 50 to 650 °C, with rate constants from plane-wave DFT: rev-vdW-DF2's structures and vibrations, and each functional's single points. The model has only the film's own surface and buries free carbon only where a quantity says so, so it can miss the decomposition that ends a real window. It assumes that by-products never return, so that an uphill cycle can run, that a dose of Si or B limits itself, and that just one layer of a compound film can react in a cycle, and mixes freely. It also assumes that H and a co-reactant's own species don't crowd the precursor's, though in DFT's layers they do. Many windows rest on that, so a note gives rev-vdW-DF2's value with shared crowding where it differs. Each cycle has its own list of steps, whose choice can change a carbon-bearing precursor's growth hundreds of times, and decide whether there is any. A full layer can jam, since a step's products need their whole size in it, which can give a false lack of growth. Growth can be very sensitive to those sizes: making one residue 7% smaller cut one cycle's a hundredfold, and giving fragments that differ only in H their own sizes, in place of one, moved some onsets by over 200 K, in several functionals alike. Growth counts as the film's where it's near its composition, the precursor doesn't go on depositing with its residues, and no one foreign solid stays favoured, with over one atom a nm² of its foreign elements on the face, through all the doses (in unlimited growth, the precursor's) of the last cycle, or of most of the last ones where they swing. One usually is after some dose, so a real film may be impure. Growth doesn't count as self-limited where a longer dose of the precursor, or of a co-reactant with Al or Zn, was found to raise the deposit steeply, to several layers. All four functionals put every checked deposition from a halide, a carbonyl or RuO4 too far uphill, by about half of its enthalpy's mean size, so a lack of growth, or etching, may be false even where they agree. This model missed our pass mark against published processes (70% of each outcome right, and temperatures within 50 K, better than guessing their median and 75% in order). So did an earlier version, whose cases guided its changes. It ran at its own doses, on flat faces, and is fitted to no case, but wasn't built blind to any. Growth counted, self-limited or not, at any temperature that the paper tried, unless one foreign solid stayed favoured. The figures are rev-vdW-DF2's. Its new cases are too few for a pass. Of 6 processes that grew the metal, it grew it in 3, but all of those are just old cases with one more dose. In 6 that grew an oxide or a nitride, it grew no metal, but nothing else either. For 7 precursors, its temperatures of decomposition were a mean 219 K from the published ones (42% of the absolute temperature; +162 K with its sign), or 120 K (23%; +40 K) if their carbon can become graphite, against 85 K for guessing their median. Many of the published ones are only upper bounds, and one is disputed. On the old cases, which are no test of the changes, it grew the metal in 19 of the 24 that did (RPBE in 4, and rev-vdW-DF2 in 2 if every adsorbate crowds every other), and wrongly in 3 of the 11 that didn't. It was off by 78 K (16%; +58 K) in 18 lowest reported temperatures of growth, against 47 K for guessing, and by 267 K (50%; +255 K) in 8 of decomposition, or 126 K (24%; +37 K) with graphite, against 86 K. Temperatures outside 50 to 650 °C count as those ends, and without graphite 9 of the 15 precursors didn't decompose below 650 °C. Most of the processes that grew the metal burn the ligands of Ru, Rh or Ir, and none confirms the model's growth from a chloride, or of a silicide or an aluminide. The model also missed our pass mark on published processes for Co, Cu, Ni, Pt, W and four nitrides, with no silicide or aluminide among them. They were listed beforehand, but the model was then changed after runs on closely related cycles, and a few weren't calculated. In rev-vdW-DF2 it grew the metal in 13 of 15 that did (7 if every adsorbate crowds every other, and 4 in RPBE), though two of those were only a Cu precursor's own decomposition. The count stayed at 13 until more of nitrogen's steps were added, which made it 14, but that came after these results had been seen, so the gain is no test. It grew the metal in just 2 of 12 more that had been set aside as poorer tests. It grew a conducting nitride in 2 of 10 that did, and only from 450 °C. Of 28 that gave an oxide, another nitride or nothing, it wrongly grew the conductor in 11 (4 with that crowding), and nothing in 14. With O₂ or O₃ as the only co-reactant, all 12 processes of Co, Cu, Ni and W really gave oxides, but it gave the metal in 7. It was off by a mean 122 K (23% of the absolute temperature; +89 K with its sign) in 11 lowest reported temperatures of growth, most of all on the nitrides, against 79 K for guessing their median. In 11 temperatures of decomposition, many only bounds and none on Cu or Ni, it was off by 264 K (51%; +264 K), or 135 K (26%; +84 K) with graphite, against 66 K. Those figures count as 650 °C the 2 that didn't grow below that, and the 7 that didn't decompose (1 with graphite)."], "members": [{"member": "Pt(CH2CHCH2)2", "note": "Any metal from the precursor by itself grows at this compound face's rates, though it would soon cover the face, so such growth may be false. The precursor's carbon has no sink in the model's main runs, so any that stays shuts the face, and limits the growth by assumption. A lack of deposition by the precursor alone, or a window's upper end, is therefore no sign that it's stable. In the other limit, if its carbon can also become graphite with no barrier, which may be too easy, the precursor alone first goes on depositing at 450 °C in rev-vdW-DF2.", "rev-vdW-DF2": 723.0, "RPBE": 773.0}, {"member": "Pt(CH3)2(CO)2", "note": "Any metal from the precursor by itself grows at this compound face's rates, though it would soon cover the face, so such growth may be false. The precursor's carbon has no sink in the model's main runs, so any that stays shuts the face, and limits the growth by assumption. A lack of deposition by the precursor alone, or a window's upper end, is therefore no sign that it's stable.", "rev-vdW-DF2": 548.0, "r²SCAN+rVV10": 548.0, "optB88-vdW": 548.0, "RPBE": 623.0}, {"member": "Pt(CH3)2(cod)", "note": "No temperature can be given in rev-vdW-DF2 and r²SCAN+rVV10. Any metal from the precursor by itself grows at this compound face's rates, though it would soon cover the face, so such growth may be false. The precursor's carbon has no sink in the model's main runs, so any that stays shuts the face, and limits the growth by assumption. A lack of deposition by the precursor alone, or a window's upper end, is therefore no sign that it's stable. In the other limit, if its carbon can also become graphite with no barrier, which may be too easy, the precursor alone first goes on depositing at 550 °C in rev-vdW-DF2.", "optB88-vdW": 923.0, "RPBE": 873.0}, {"member": "Pt(CH3)3Cp", "note": "No temperature can be given in rev-vdW-DF2, r²SCAN+rVV10, optB88-vdW and RPBE. The precursor's carbon has no sink in the model's main runs, so any that stays shuts the face, and limits the growth by assumption. A lack of deposition by the precursor alone, or a window's upper end, is therefore no sign that it's stable. In the other limit, if its carbon can also become graphite with no barrier, which may be too easy, the precursor alone first goes on depositing at 650 °C in rev-vdW-DF2."}, {"member": "Pt(MeCp)(CH3)3", "note": "No temperature can be given in rev-vdW-DF2, r²SCAN+rVV10 and RPBE. Any metal from the precursor by itself grows at this compound face's rates, though it would soon cover the face, so such growth may be false. The precursor's carbon has no sink in the model's main runs, so any that stays shuts the face, and limits the growth by assumption. A lack of deposition by the precursor alone, or a window's upper end, is therefore no sign that it's stable. In the other limit, if its carbon can also become graphite with no barrier, which may be too easy, the precursor alone still stops up to 650 °C in rev-vdW-DF2. Other residues, or fragments that don't reach bare C, can still shut the face, so that is no sign of stability either."}, {"member": "Pt(PF3)4", "note": "With shared crowding, none. Any metal from the precursor by itself grows at this compound face's rates, though it would soon cover the face, so such growth may be false.", "rev-vdW-DF2": 523.0, "r²SCAN+rVV10": 598.0, "optB88-vdW": 498.0}, {"member": "Pt(acac)2", "note": "No temperature can be given in rev-vdW-DF2, r²SCAN+rVV10, optB88-vdW and RPBE. The precursor's carbon has no sink in the model's main runs, so any that stays shuts the face, and limits the growth by assumption. A lack of deposition by the precursor alone, or a window's upper end, is therefore no sign that it's stable. In the other limit, if its carbon can also become graphite with no barrier, which may be too easy, the precursor alone still stops up to 650 °C in rev-vdW-DF2. Other residues, or fragments that don't reach bare C, can still shut the face, so that is no sign of stability either. Near or below the simulated amounts of O*, DFT's layers rebuild the face or react, so their saturation is unsure, and a real face may go on reacting."}, {"member": "PtCl2(CO)2", "note": "Any metal from the precursor by itself grows at this compound face's rates, though it would soon cover the face, so such growth may be false. The precursor's carbon has no sink in the model's main runs, so any that stays shuts the face, and limits the growth by assumption. A lack of deposition by the precursor alone, or a window's upper end, is therefore no sign that it's stable. In the other limit, if its carbon can also become graphite with no barrier, which may be too easy, the precursor alone first goes on depositing at 450 °C in rev-vdW-DF2. Near or below the simulated amounts of Pt*, DFT's layers rebuild the face or react, so their saturation is unsure, and a real face may go on reacting.", "rev-vdW-DF2": 723.0, "r²SCAN+rVV10": 798.0, "optB88-vdW": 723.0, "RPBE": 773.0}, {"member": "PtF6", "note": "PtF4 or PtF5 leaves as fast as its vapour pressure in the model allows at 50 to 75 °C in rev-vdW-DF2; 175 °C in r²SCAN+rVV10; 125 °C in optB88-vdW. That rate is an upper bound, and the pressure can be several powers of ten off, so any etching, onset or end of growth there is unsure. Near or below the simulated amounts of Pt* and F*, DFT's layers rebuild the face or react, so their saturation is unsure, and a real face may go on reacting."}]}, {"quantity": "the lowest temperature at which one dose of the precursor by itself leaves a C atom a nm² in broken ligands, in K", "methods_and_checks": ["Our own mean-field simulations of thermal ALD on one face of the film, every 25 °C from 50 to 650 °C, with rate constants from plane-wave DFT: rev-vdW-DF2's structures and vibrations, and each functional's single points. The model has only the film's own surface and buries free carbon only where a quantity says so, so it can miss the decomposition that ends a real window. It assumes that by-products never return, so that an uphill cycle can run, that a dose of Si or B limits itself, and that just one layer of a compound film can react in a cycle, and mixes freely. It also assumes that H and a co-reactant's own species don't crowd the precursor's, though in DFT's layers they do. Many windows rest on that, so a note gives rev-vdW-DF2's value with shared crowding where it differs. Each cycle has its own list of steps, whose choice can change a carbon-bearing precursor's growth hundreds of times, and decide whether there is any. A full layer can jam, since a step's products need their whole size in it, which can give a false lack of growth. Growth can be very sensitive to those sizes: making one residue 7% smaller cut one cycle's a hundredfold, and giving fragments that differ only in H their own sizes, in place of one, moved some onsets by over 200 K, in several functionals alike. Growth counts as the film's where it's near its composition, the precursor doesn't go on depositing with its residues, and no one foreign solid stays favoured, with over one atom a nm² of its foreign elements on the face, through all the doses (in unlimited growth, the precursor's) of the last cycle, or of most of the last ones where they swing. One usually is after some dose, so a real film may be impure. Growth doesn't count as self-limited where a longer dose of the precursor, or of a co-reactant with Al or Zn, was found to raise the deposit steeply, to several layers. All four functionals put every checked deposition from a halide, a carbonyl or RuO4 too far uphill, by about half of its enthalpy's mean size, so a lack of growth, or etching, may be false even where they agree. This model missed our pass mark against published processes (70% of each outcome right, and temperatures within 50 K, better than guessing their median and 75% in order). So did an earlier version, whose cases guided its changes. It ran at its own doses, on flat faces, and is fitted to no case, but wasn't built blind to any. Growth counted, self-limited or not, at any temperature that the paper tried, unless one foreign solid stayed favoured. The figures are rev-vdW-DF2's. Its new cases are too few for a pass. Of 6 processes that grew the metal, it grew it in 3, but all of those are just old cases with one more dose. In 6 that grew an oxide or a nitride, it grew no metal, but nothing else either. For 7 precursors, its temperatures of decomposition were a mean 219 K from the published ones (42% of the absolute temperature; +162 K with its sign), or 120 K (23%; +40 K) if their carbon can become graphite, against 85 K for guessing their median. Many of the published ones are only upper bounds, and one is disputed. On the old cases, which are no test of the changes, it grew the metal in 19 of the 24 that did (RPBE in 4, and rev-vdW-DF2 in 2 if every adsorbate crowds every other), and wrongly in 3 of the 11 that didn't. It was off by 78 K (16%; +58 K) in 18 lowest reported temperatures of growth, against 47 K for guessing, and by 267 K (50%; +255 K) in 8 of decomposition, or 126 K (24%; +37 K) with graphite, against 86 K. Temperatures outside 50 to 650 °C count as those ends, and without graphite 9 of the 15 precursors didn't decompose below 650 °C. Most of the processes that grew the metal burn the ligands of Ru, Rh or Ir, and none confirms the model's growth from a chloride, or of a silicide or an aluminide. The model also missed our pass mark on published processes for Co, Cu, Ni, Pt, W and four nitrides, with no silicide or aluminide among them. They were listed beforehand, but the model was then changed after runs on closely related cycles, and a few weren't calculated. In rev-vdW-DF2 it grew the metal in 13 of 15 that did (7 if every adsorbate crowds every other, and 4 in RPBE), though two of those were only a Cu precursor's own decomposition. The count stayed at 13 until more of nitrogen's steps were added, which made it 14, but that came after these results had been seen, so the gain is no test. It grew the metal in just 2 of 12 more that had been set aside as poorer tests. It grew a conducting nitride in 2 of 10 that did, and only from 450 °C. Of 28 that gave an oxide, another nitride or nothing, it wrongly grew the conductor in 11 (4 with that crowding), and nothing in 14. With O₂ or O₃ as the only co-reactant, all 12 processes of Co, Cu, Ni and W really gave oxides, but it gave the metal in 7. It was off by a mean 122 K (23% of the absolute temperature; +89 K with its sign) in 11 lowest reported temperatures of growth, most of all on the nitrides, against 79 K for guessing their median. In 11 temperatures of decomposition, many only bounds and none on Cu or Ni, it was off by 264 K (51%; +264 K), or 135 K (26%; +84 K) with graphite, against 66 K. Those figures count as 650 °C the 2 that didn't grow below that, and the 7 that didn't decompose (1 with graphite)."], "members": [{"member": "Pt(CH2CHCH2)2", "note": "Perhaps lower in rev-vdW-DF2, r²SCAN+rVV10, optB88-vdW and RPBE. With shared crowding, 373 K. Any metal from the precursor by itself grows at this compound face's rates, though it would soon cover the face, so such growth may be false. The precursor's carbon has no sink in the model's main runs, so any that stays shuts the face, and limits the growth by assumption. A lack of deposition by the precursor alone, or a window's upper end, is therefore no sign that it's stable. In the other limit, if its carbon can also become graphite with no barrier, which may be too easy, the precursor alone first goes on depositing at 450 °C in rev-vdW-DF2.", "rev-vdW-DF2": 323.0, "r²SCAN+rVV10": 323.0, "optB88-vdW": 323.0, "RPBE": 323.0}, {"member": "Pt(CH3)2(CO)2", "note": "Any metal from the precursor by itself grows at this compound face's rates, though it would soon cover the face, so such growth may be false. The precursor's carbon has no sink in the model's main runs, so any that stays shuts the face, and limits the growth by assumption. A lack of deposition by the precursor alone, or a window's upper end, is therefore no sign that it's stable."}, {"member": "Pt(CH3)2(cod)", "note": "Any metal from the precursor by itself grows at this compound face's rates, though it would soon cover the face, so such growth may be false. The precursor's carbon has no sink in the model's main runs, so any that stays shuts the face, and limits the growth by assumption. A lack of deposition by the precursor alone, or a window's upper end, is therefore no sign that it's stable. In the other limit, if its carbon can also become graphite with no barrier, which may be too easy, the precursor alone first goes on depositing at 550 °C in rev-vdW-DF2.", "rev-vdW-DF2": 348.0, "r²SCAN+rVV10": 398.0, "optB88-vdW": 348.0, "RPBE": 548.0}, {"member": "Pt(CH3)3Cp", "note": "Perhaps lower in optB88-vdW. The precursor's carbon has no sink in the model's main runs, so any that stays shuts the face, and limits the growth by assumption. A lack of deposition by the precursor alone, or a window's upper end, is therefore no sign that it's stable. In the other limit, if its carbon can also become graphite with no barrier, which may be too easy, the precursor alone first goes on depositing at 650 °C in rev-vdW-DF2.", "rev-vdW-DF2": 398.0, "r²SCAN+rVV10": 348.0, "optB88-vdW": 323.0}, {"member": "Pt(MeCp)(CH3)3", "note": "Perhaps lower in rev-vdW-DF2, r²SCAN+rVV10 and optB88-vdW. With shared crowding, 348 K. Any metal from the precursor by itself grows at this compound face's rates, though it would soon cover the face, so such growth may be false. The precursor's carbon has no sink in the model's main runs, so any that stays shuts the face, and limits the growth by assumption. A lack of deposition by the precursor alone, or a window's upper end, is therefore no sign that it's stable. In the other limit, if its carbon can also become graphite with no barrier, which may be too easy, the precursor alone still stops up to 650 °C in rev-vdW-DF2. Other residues, or fragments that don't reach bare C, can still shut the face, so that is no sign of stability either.", "rev-vdW-DF2": 323.0, "r²SCAN+rVV10": 323.0, "optB88-vdW": 323.0}, {"member": "Pt(acac)2", "note": "Perhaps lower in rev-vdW-DF2, r²SCAN+rVV10 and optB88-vdW. The precursor's carbon has no sink in the model's main runs, so any that stays shuts the face, and limits the growth by assumption. A lack of deposition by the precursor alone, or a window's upper end, is therefore no sign that it's stable. In the other limit, if its carbon can also become graphite with no barrier, which may be too easy, the precursor alone still stops up to 650 °C in rev-vdW-DF2. Other residues, or fragments that don't reach bare C, can still shut the face, so that is no sign of stability either. Near or below the simulated amounts of O*, DFT's layers rebuild the face or react, so their saturation is unsure, and a real face may go on reacting.", "rev-vdW-DF2": 323.0, "r²SCAN+rVV10": 323.0, "optB88-vdW": 323.0}, {"member": "PtCl2(CO)2", "note": "Any metal from the precursor by itself grows at this compound face's rates, though it would soon cover the face, so such growth may be false. The precursor's carbon has no sink in the model's main runs, so any that stays shuts the face, and limits the growth by assumption. A lack of deposition by the precursor alone, or a window's upper end, is therefore no sign that it's stable. In the other limit, if its carbon can also become graphite with no barrier, which may be too easy, the precursor alone first goes on depositing at 450 °C in rev-vdW-DF2. Near or below the simulated amounts of Pt*, DFT's layers rebuild the face or react, so their saturation is unsure, and a real face may go on reacting."}]}, {"quantity": "the lowest temperature at which the precursor by itself goes on depositing if its carbon can also become graphite with no barrier, in K", "methods_and_checks": ["Our own mean-field simulations of thermal ALD on one face of the film, every 25 °C from 50 to 650 °C, with rate constants from plane-wave DFT: rev-vdW-DF2's structures and vibrations, and each functional's single points. The model has only the film's own surface and buries free carbon only where a quantity says so, so it can miss the decomposition that ends a real window. It assumes that by-products never return, so that an uphill cycle can run, that a dose of Si or B limits itself, and that just one layer of a compound film can react in a cycle, and mixes freely. It also assumes that H and a co-reactant's own species don't crowd the precursor's, though in DFT's layers they do. Many windows rest on that, so a note gives rev-vdW-DF2's value with shared crowding where it differs. Each cycle has its own list of steps, whose choice can change a carbon-bearing precursor's growth hundreds of times, and decide whether there is any. A full layer can jam, since a step's products need their whole size in it, which can give a false lack of growth. Growth can be very sensitive to those sizes: making one residue 7% smaller cut one cycle's a hundredfold, and giving fragments that differ only in H their own sizes, in place of one, moved some onsets by over 200 K, in several functionals alike. Growth counts as the film's where it's near its composition, the precursor doesn't go on depositing with its residues, and no one foreign solid stays favoured, with over one atom a nm² of its foreign elements on the face, through all the doses (in unlimited growth, the precursor's) of the last cycle, or of most of the last ones where they swing. One usually is after some dose, so a real film may be impure. Growth doesn't count as self-limited where a longer dose of the precursor, or of a co-reactant with Al or Zn, was found to raise the deposit steeply, to several layers. All four functionals put every checked deposition from a halide, a carbonyl or RuO4 too far uphill, by about half of its enthalpy's mean size, so a lack of growth, or etching, may be false even where they agree. This model missed our pass mark against published processes (70% of each outcome right, and temperatures within 50 K, better than guessing their median and 75% in order). So did an earlier version, whose cases guided its changes. It ran at its own doses, on flat faces, and is fitted to no case, but wasn't built blind to any. Growth counted, self-limited or not, at any temperature that the paper tried, unless one foreign solid stayed favoured. The figures are rev-vdW-DF2's. Its new cases are too few for a pass. Of 6 processes that grew the metal, it grew it in 3, but all of those are just old cases with one more dose. In 6 that grew an oxide or a nitride, it grew no metal, but nothing else either. For 7 precursors, its temperatures of decomposition were a mean 219 K from the published ones (42% of the absolute temperature; +162 K with its sign), or 120 K (23%; +40 K) if their carbon can become graphite, against 85 K for guessing their median. Many of the published ones are only upper bounds, and one is disputed. On the old cases, which are no test of the changes, it grew the metal in 19 of the 24 that did (RPBE in 4, and rev-vdW-DF2 in 2 if every adsorbate crowds every other), and wrongly in 3 of the 11 that didn't. It was off by 78 K (16%; +58 K) in 18 lowest reported temperatures of growth, against 47 K for guessing, and by 267 K (50%; +255 K) in 8 of decomposition, or 126 K (24%; +37 K) with graphite, against 86 K. Temperatures outside 50 to 650 °C count as those ends, and without graphite 9 of the 15 precursors didn't decompose below 650 °C. Most of the processes that grew the metal burn the ligands of Ru, Rh or Ir, and none confirms the model's growth from a chloride, or of a silicide or an aluminide. The model also missed our pass mark on published processes for Co, Cu, Ni, Pt, W and four nitrides, with no silicide or aluminide among them. They were listed beforehand, but the model was then changed after runs on closely related cycles, and a few weren't calculated. In rev-vdW-DF2 it grew the metal in 13 of 15 that did (7 if every adsorbate crowds every other, and 4 in RPBE), though two of those were only a Cu precursor's own decomposition. The count stayed at 13 until more of nitrogen's steps were added, which made it 14, but that came after these results had been seen, so the gain is no test. It grew the metal in just 2 of 12 more that had been set aside as poorer tests. It grew a conducting nitride in 2 of 10 that did, and only from 450 °C. Of 28 that gave an oxide, another nitride or nothing, it wrongly grew the conductor in 11 (4 with that crowding), and nothing in 14. With O₂ or O₃ as the only co-reactant, all 12 processes of Co, Cu, Ni and W really gave oxides, but it gave the metal in 7. It was off by a mean 122 K (23% of the absolute temperature; +89 K with its sign) in 11 lowest reported temperatures of growth, most of all on the nitrides, against 79 K for guessing their median. In 11 temperatures of decomposition, many only bounds and none on Cu or Ni, it was off by 264 K (51%; +264 K), or 135 K (26%; +84 K) with graphite, against 66 K. Those figures count as 650 °C the 2 that didn't grow below that, and the 7 that didn't decompose (1 with graphite)."], "members": [{"member": "Pt(CH2CHCH2)2", "note": "Any metal from the precursor by itself grows at this compound face's rates, though it would soon cover the face, so such growth may be false. The precursor's carbon has no sink in the model's main runs, so any that stays shuts the face, and limits the growth by assumption. A lack of deposition by the precursor alone, or a window's upper end, is therefore no sign that it's stable. In the other limit, if its carbon can also become graphite with no barrier, which may be too easy, the precursor alone first goes on depositing at 450 °C in rev-vdW-DF2.", "rev-vdW-DF2": 723.0, "RPBE": 773.0}, {"member": "Pt(CH3)2(CO)2", "note": "Any metal from the precursor by itself grows at this compound face's rates, though it would soon cover the face, so such growth may be false. The precursor's carbon has no sink in the model's main runs, so any that stays shuts the face, and limits the growth by assumption. A lack of deposition by the precursor alone, or a window's upper end, is therefore no sign that it's stable.", "rev-vdW-DF2": 548.0, "r²SCAN+rVV10": 548.0, "optB88-vdW": 548.0, "RPBE": 623.0}, {"member": "Pt(CH3)2(cod)", "note": "Any metal from the precursor by itself grows at this compound face's rates, though it would soon cover the face, so such growth may be false. The precursor's carbon has no sink in the model's main runs, so any that stays shuts the face, and limits the growth by assumption. A lack of deposition by the precursor alone, or a window's upper end, is therefore no sign that it's stable. In the other limit, if its carbon can also become graphite with no barrier, which may be too easy, the precursor alone first goes on depositing at 550 °C in rev-vdW-DF2.", "rev-vdW-DF2": 823.0, "r²SCAN+rVV10": 848.0, "optB88-vdW": 823.0, "RPBE": 873.0}, {"member": "Pt(CH3)3Cp", "note": "No temperature can be given in r²SCAN+rVV10 and RPBE. With shared crowding, none. The precursor's carbon has no sink in the model's main runs, so any that stays shuts the face, and limits the growth by assumption. A lack of deposition by the precursor alone, or a window's upper end, is therefore no sign that it's stable. In the other limit, if its carbon can also become graphite with no barrier, which may be too easy, the precursor alone first goes on depositing at 650 °C in rev-vdW-DF2.", "rev-vdW-DF2": 923.0, "optB88-vdW": 923.0}, {"member": "Pt(MeCp)(CH3)3", "note": "No temperature can be given in rev-vdW-DF2, r²SCAN+rVV10 and RPBE. Any metal from the precursor by itself grows at this compound face's rates, though it would soon cover the face, so such growth may be false. The precursor's carbon has no sink in the model's main runs, so any that stays shuts the face, and limits the growth by assumption. A lack of deposition by the precursor alone, or a window's upper end, is therefore no sign that it's stable. In the other limit, if its carbon can also become graphite with no barrier, which may be too easy, the precursor alone still stops up to 650 °C in rev-vdW-DF2. Other residues, or fragments that don't reach bare C, can still shut the face, so that is no sign of stability either."}, {"member": "Pt(acac)2", "note": "No temperature can be given in rev-vdW-DF2, r²SCAN+rVV10, optB88-vdW and RPBE. The precursor's carbon has no sink in the model's main runs, so any that stays shuts the face, and limits the growth by assumption. A lack of deposition by the precursor alone, or a window's upper end, is therefore no sign that it's stable. In the other limit, if its carbon can also become graphite with no barrier, which may be too easy, the precursor alone still stops up to 650 °C in rev-vdW-DF2. Other residues, or fragments that don't reach bare C, can still shut the face, so that is no sign of stability either. Near or below the simulated amounts of O*, DFT's layers rebuild the face or react, so their saturation is unsure, and a real face may go on reacting."}, {"member": "PtCl2(CO)2", "note": "Any metal from the precursor by itself grows at this compound face's rates, though it would soon cover the face, so such growth may be false. The precursor's carbon has no sink in the model's main runs, so any that stays shuts the face, and limits the growth by assumption. A lack of deposition by the precursor alone, or a window's upper end, is therefore no sign that it's stable. In the other limit, if its carbon can also become graphite with no barrier, which may be too easy, the precursor alone first goes on depositing at 450 °C in rev-vdW-DF2. Near or below the simulated amounts of Pt*, DFT's layers rebuild the face or react, so their saturation is unsure, and a real face may go on reacting.", "rev-vdW-DF2": 723.0, "r²SCAN+rVV10": 798.0, "optB88-vdW": 723.0, "RPBE": 773.0}]}, {"quantity": "the width of the film's window of self-limited growth up to 400 °C, in K (25 for each temperature in it)"}]}